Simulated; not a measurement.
{"material": "amorphous As₃₄Si₁₁Se₃₅.₂Te₁₉.₈", "family": "chalcogenide glasses", "design": {"Ge": 0, "As": 34, "Sb": 0, "Si": 11, "Ga": 0, "chalcogens": {"Se": 64, "Te": 36}}, "nominal_atomic_percent": {"As": 34, "Si": 11, "Se": 35.2, "Te": 19.8}, "method": "One small cell of this glass, which a learned potential quenched from the melt. r²SCAN-D3 in the DFT code relaxed the atoms without spin, in a cell whose volume the potential had set, and HSE06 was run on the result. A gap lies between a cell's highest filled and lowest empty levels at Γ. The gap without tail states leaves about four orbitals per hundred atoms out of each band. The formation energy is from the elements' crystals, with no correction. The quench is many orders of magnitude faster than any real melt's, and the glass has no hydrogen or pores, so a deposited film may be denser or lighter. This composition may crystallise or unmix when it is really melted. In tests r²SCAN-D3 lowered the potential's resting cells by 20 to 75 meV/atom, so the potential's structures are approximate.", "check_against_measurements": "None of these values has been checked against measurements.", "atoms_in_the_cell": {"As": 28, "Se": 29, "Si": 9, "Te": 16}, "shows_crystalline_order": false, "formation_energy_ev_per_atom": -0.077, "r2scan_gap_ev": 0.888, "r2scan_gap_without_tail_states_ev": 1.46, "hse06_gap_ev": 1.331, "hse06_gap_without_tail_states_ev": 1.913, "relaxation": {"converged": true, "steps": 12, "energy_change_ev": -1.656, "largest_force_left_ev_per_angstrom": 0.046}, "structure_from_the_learned_potential": {"cubic_cell_side_angstrom": 13.802, "positions_angstrom": {"As": [[10.321, 4.745, 4.534], [8.325, 11.76, 13.249], [2.923, 11.821, 0.858], [7.22, 9.217, 6.692], [7.948, 1.02, 11.165], [1.091, 8.955, 13.463], [10.785, 13.162, 6.926], [0.521, 10.984, 0.973], [10.281, 2.486, 9.174], [4.066, 11.921, 7.116], [12.996, 7.656, 7.793], [4.932, 8.262, 6.302], [0.656, 2.081, 1.177], [9.685, 2.372, 4.113], [8.909, 9.713, 0.844], [10.203, 5.833, 2.251], [7.577, 2.849, 2.864], [4.441, 8.222, 11.137], [11.245, 1.952, 2.253], [13.118, 13.303, 3.745], [5.598, 0.837, 12.006], [4.153, 6.122, 9.768], [8.001, 3.183, 9.919], [10.959, 10.779, 1.747], [4.682, 2.182, 10.152], [4.177, 10.368, 5.202], [3.251, 1.868, 7.124], [9.175, 1.263, 7.316]], "Se": [[8.424, 8.819, 4.611], [8.619, 10.995, 10.997], [1.784, 3.042, 5.613], [3.113, 13.699, 5.753], [1.981, 8.413, 3.468], [7.839, 6.231, 1.969], [3.358, 6.28, 0.818], [1.285, 0.7, 3.043], [5.117, 9.637, 9.388], [6.341, 5.997, 8.756], [9.243, 7.903, 9.503], [11.564, 12.939, 9.206], [2.345, 1.732, 10.606], [8.178, 5.217, 5.579], [5.178, 7.011, 4.227], [0.581, 11.491, 4.795], [0.619, 4.231, 2.341], [13.438, 7.256, 0.574], [2.988, 2.128, 0.496], [10.739, 4.51, 7.944], [4.423, 9.917, 1.075], [11.466, 9.653, 7.267], [0.807, 4.582, 12.319], [6.557, 7.698, 12.233], [12.272, 9.681, 10.966], [10.393, 13.056, 13.379], [10.106, 8.187, 13.224], [7.629, 1.129, 1.152], [8.728, 4.837, 11.539]], "Si": [[0.341, 9.97, 3.14], [7.448, 6.825, 4.135], [2.595, 3.178, 12.332], [2.727, 8.422, 1.294], [1.172, 5.561, 0.573], [7.656, 6.618, 10.54], [12.382, 10.823, 8.972], [10.025, 9.235, 11.201], [9.705, 0.266, 1.518]], "Te": [[5.097, 12.212, 10.966], [6.151, 1.318, 4.477], [5.524, 3.103, 6.431], [7.467, 13.735, 8.805], [2.604, 11.786, 12.032], [12.653, 0.924, 5.945], [4.808, 4.376, 11.753], [1.075, 11.217, 8.584], [1.671, 8.539, 8.322], [12.455, 5.572, 9.472], [9.559, 12.315, 3.359], [13.397, 6.397, 5.537], [10.512, 3.802, 0.585], [11.827, 8.977, 3.454], [6.455, 11.621, 5.809], [1.984, 5.425, 6.546]]}}, "structure_relaxed_by_dft": {"cubic_cell_side_angstrom": 13.802, "positions_angstrom": {"As": [[10.348, 4.714, 4.366], [8.492, 11.795, 13.146], [2.96, 11.74, 1.213], [7.096, 9.096, 6.945], [7.954, 1.022, 11.208], [1.092, 8.94, 13.524], [10.905, 13.251, 7.007], [0.559, 10.98, 1.029], [10.297, 2.461, 9.382], [3.836, 11.817, 7.285], [12.858, 7.287, 8.139], [4.802, 8.239, 6.392], [0.639, 2.121, 1.217], [9.675, 2.37, 3.966], [8.943, 9.761, 0.796], [10.21, 5.881, 2.116], [7.57, 2.917, 2.719], [4.332, 8.272, 10.923], [11.235, 1.977, 2.137], [13.123, 13.31, 3.816], [5.612, 1.068, 12.034], [4.143, 6.078, 9.717], [7.97, 3.201, 9.983], [10.998, 10.792, 1.701], [4.782, 2.421, 10.129], [4.098, 10.402, 5.244], [3.324, 1.891, 6.967], [9.324, 1.35, 7.421]], "Se": [[8.325, 8.844, 4.806], [8.594, 10.926, 10.961], [1.956, 2.946, 5.247], [3.239, 13.622, 5.738], [1.844, 8.352, 3.532], [7.85, 6.424, 1.919], [3.284, 6.194, 0.973], [1.328, 0.583, 2.926], [4.982, 9.625, 9.107], [6.333, 6.035, 8.741], [9.39, 7.768, 9.434], [11.797, 13.008, 9.224], [2.384, 2.051, 10.428], [8.192, 5.12, 5.361], [5.168, 6.96, 4.281], [0.685, 11.559, 4.812], [0.442, 4.216, 2.468], [13.383, 7.258, 0.617], [3.013, 2.223, 0.535], [11.206, 4.143, 7.926], [4.434, 9.786, 1.102], [11.449, 9.878, 7.163], [0.718, 4.53, 12.512], [6.424, 7.874, 12.072], [12.244, 9.734, 10.94], [10.538, 13.146, 13.293], [9.901, 8.108, 13.123], [7.634, 1.242, 0.965], [8.457, 4.881, 11.669]], "Si": [[0.288, 9.994, 3.193], [7.409, 6.895, 4.107], [2.554, 3.237, 12.346], [2.687, 8.378, 1.376], [1.077, 5.562, 0.744], [7.655, 6.716, 10.525], [12.386, 10.81, 8.878], [10.047, 9.179, 11.117], [9.699, 0.336, 1.366]], "Te": [[4.95, 12.434, 11.296], [6.009, 1.294, 4.083], [5.647, 2.913, 6.279], [7.435, 0.09, 8.784], [2.5, 12.254, 12.452], [12.754, 1.033, 5.93], [4.754, 4.527, 11.853], [1.17, 10.871, 8.919], [1.573, 8.166, 8.403], [13.012, 4.996, 9.544], [9.412, 12.354, 3.132], [13.384, 6.169, 5.771], [10.573, 3.87, 0.465], [11.751, 9.081, 3.509], [6.325, 11.561, 6.091], [2.221, 5.395, 5.923]]}}, "run_times": ["a learned potential's quench at 0.5 K/ps in LAMMPS, 4 melts to a run, 4 runs (399 to 400 atoms): 5,263 to 6,091 s each on 4 vCPUs (AMD EPYC).", "a learned potential's quench of 6 small cells in LAMMPS (82 atoms): 236 s on 4 vCPUs (AMD EPYC).", "r²SCAN-D3 relaxation, 6 runs (82 to 83 atoms): 113 to 264 s each on 16 vCPUs (AMD EPYC, Intel Xeon).", "r²SCAN-D3 single point, 6 runs (82 to 83 atoms): 13 to 36 s each on 16 vCPUs (AMD EPYC, Intel Xeon).", "HSE06 single point, 6 runs (82 to 83 atoms): 33 to 57 s each on 16 vCPUs (AMD EPYC, Intel Xeon)."]}